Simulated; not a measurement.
{"formula": "VWP2", "space_group": "Pmc2_1", "property": "plasma frequency and Fermi velocity", "method": {"name": "r²SCAN", "program": "The DFT code and BoltzTraP2 26.3.1", "known_error": "In our tests on 28 metals, its plasma frequencies missed the measured ones by 13% in the median and were mostly too high, most of all in the magnets Fe and FeSn, at 1.7 and 2.6 times the measured."}, "notes": ["BoltzTraP2 interpolated the bands from 165 irreducible k-points. The sums over the Fermi surface are at 300 K, without spin–orbit coupling. The plasma frequency is Drude's, unscreened. All electrons are taken to have one mean free path λ, which isn't calculated. Correlations that make electrons heavier are left out.", "These are the figures of the magnetic order that is given, and can change much with that order."], "caution": "The crystal's structure or ground state is in some doubt; see the notes after the results.", "structure": {"cell": {"a": 3.236, "b": 6.169, "c": 5.607}, "sites": [["V", "2a", 0, 0.0616, 0], ["W", "2b", 0.5, 0.4383, 0.0166], ["P", "2a", 0, 0.3099, 0.3202], ["P", "2b", 0.5, 0.1755, 0.6981]], "relaxed_in": "r²SCAN", "starting_structure": "a guess, made by putting other elements into another crystal's structure, and relaxing or resizing it with learned potentials"}, "values": {"plasma_frequency_eV": 2.17, "rms_fermi_velocity_1e5_m_per_s": 2.32, "resistivity_times_mean_free_path_1e-16_ohm_m2": 25.5, "lowest_plasma_frequency_eV": 1.74, "highest_plasma_frequency_eV": 2.58, "resistivity_times_mean_free_path_along_best_axis_1e-16_ohm_m2": 18.1, "resistivity_times_mean_free_path_along_worst_axis_1e-16_ohm_m2": 36.9}, "ground_state": {"method": "r²SCAN", "program": "dft", "energy_above_hull_meV_per_atom": 52, "magnetic_order": "antiferromagnetic", "kind_of_order_is_decided_in_this_method": false}, "notes_on_the_results": {"notes": ["The plasma frequency is 2.58 eV along c, 2.12 along a and 1.74 along b, with a root mean square of 2.17. On their own k-mesh, these sums have 0.47 states per eV and atom at the Fermi level.", "The resistivity times λ is 18.1 × 10⁻¹⁶ Ω m² along c, 28.3 along a and 36.9 along b, with a harmonic mean of 25.5.", "The remaining notes are on the crystal's structure and ground state.", "The crystal lies 52 meV per atom above another structure of this formula, one from our own calculations in space group P6_3/mmc.", "The magnetic order is undecided, since the lowest states are too close to rank with confidence. DFT often gives a metal weak moments that the real one lacks, so this one's may not be real."]}, "run_times": {"this_property": ["r²SCAN single point with band energies, 3 runs (16 atoms, 420 k-points, spin-polarised): from 30 s (bands at 72 k-points) to 3.4 min (bands at 320 k-points) on 16 vCPUs, summing to 5.4 min.", "BoltzTraP2, band interpolation and Boltzmann transport, 2 runs (16 atoms): 5 s (16 bands, 72 irreducible k-points) and 5 s (14 bands, 165 irreducible k-points) on 4 vCPUs (AMD EPYC).", "Together these used 87 vCPU-minutes."]}}